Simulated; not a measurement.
{"property": "segregation of a dopant, solute or vacancy to a planar fault", "host": "AlP", "host_structure": "zinc-blende", "fault": "intrinsic stacking fault on (1 1 1)", "guest": "Ge on a site of P, at a charge of −1", "series": ["Guests on sites of P at the intrinsic stacking fault on (1 1 1) in zinc-blende AlP"], "definition": "A segregation energy is that of the cell with the guest at a site, less that with it at the reference, 12.2 Å from the fault's middle. A negative one means that the fault binds the guest. The cell has a uniform background of opposite charge, and no free carriers. The record is for this charge alone, which needn't be the stable one. The fault is polar: in r²SCAN an electron's potential energy steps by +0.069 eV across it, as the height rises towards the cation face. So a negative guest lies 0.069 eV higher anywhere above the fault, until free carriers screen the step. Its energies are shifted to count from the crystal on the other side, with the repeated cell's own field taken out. Every method takes r²SCAN's step, so they agree more than they otherwise would. ", "method": "r²SCAN in VASP 6.6.1, with plane waves and PAW, in a fixed periodic cell of 192 sites, in which the faults lie 25 Å apart and the guest 13.4 Å from its images. The learned potential PET-MAD, which knows no charge, relaxed 24 starts, with the guest or its neighbours pushed off each site. r²SCAN relaxed every atom, from each ideal site, shaken and without symmetry. It took the PAW files P, Al and Ge_d, and our own optimiser moved the atoms. Any Bader charges are critic2's, on VASP's grid, and any moments are within the PAW spheres. The plane waves had a cutoff of 390 eV, with Gaussian smearing of 0.01 eV, and energies are taken to zero width. The k-mesh was 2×2×1, shifted off Γ. Each final structure was run with and without spin, unless it had closed shells and a gap of over 0.4 eV, and the lower state kept. HSE06 and PBEsol repeated the main sites as single points on r²SCAN's structures, at 390 and 390 eV. The structures were scaled by 1.000 for PBEsol, which brings the pure host to that functional's own volume. HSE06 began from r²SCAN's spin, at the one k-point (¼, ¼, ¼) and with a coarser grid for the orbitals, and its energies add r²SCAN's change from those to its own mesh and grid. There is no spin–orbit coupling, and no vibration or temperature. Neighbours are listed out to 2.89 Å, or to 1.22 times the nearest one's distance if that is more. The clean fault's and the perfect crystal's values are from smaller cells, with their own meshes and cutoffs. VASP's warning BRMIX is harmless where it comes from starting a charged cell with neutral atoms' densities.", "known_errors": "No segregation energy has been checked against a measurement. Wider or longer cells moved ten guests' energies by 0.003 eV (3%) on average, and at most by 0.019. A search with about three times the starts, and harder shakes, changed one of 32 cases drawn at random by over 0.01 eV: an interstitial H, by 0.08. None of those guests had a lone pair. Any checks and tests that are quoted were made in another program, our DFT code, on like cells. On 33 cases in semiconductors, the two programs' segregation energies differed on average by 0.005 eV (2%) in r²SCAN and 0.004 (2%) in HSE06, and at most by 0.04 of 1.5 eV.", "segregation_energy_on_the_site_nearest_the_fault's_middle_eV": {"r2SCAN": 0.008, "HSE06": 0.009, "PBEsol": 0.008}, "agreement": "Every method is within 0.01 of zero.", "lowest_site_near_the_fault": {"height_ang": -3.57, "segregation_energy_eV": {"r2SCAN": -0.009, "HSE06": -0.011, "PBEsol": -0.009}}, "sites": [{"height_ang": -0.4, "segregation_energy_eV": {"r2SCAN": 0.008, "HSE06": 0.009, "PBEsol": 0.008}, "r2SCAN": {"without_the_guest": {"stacking": "hexagonal", "neighbours_ang": "3 Al at 2.371, 1 Al at 2.377"}, "neighbours_ang": "3 Al at 2.390, 1 Al at 2.397", "move_off_the_site_ang": 0.0, "bader_charge_e": -2.3, "gap_on_a_mesh_that_misses_the_band_edges_eV": 1.65}}, {"height_ang": 2.77, "segregation_energy_eV": {"r2SCAN": 0.046, "HSE06": 0.048, "PBEsol": 0.046}, "r2SCAN": {"without_the_guest": {"stacking": "hexagonal", "neighbours_ang": "3 Al at 2.369, 1 Al at 2.377"}, "neighbours_ang": "3 Al at 2.387, 1 Al at 2.398", "move_off_the_site_ang": 0.01, "bader_charge_e": -2.3, "gap_on_a_mesh_that_misses_the_band_edges_eV": 1.65}}, {"height_ang": -3.57, "segregation_energy_eV": {"r2SCAN": -0.009, "HSE06": -0.011, "PBEsol": -0.009}, "r2SCAN": {"without_the_guest": {"stacking": "cubic", "neighbours_ang": "4 Al at 2.371"}, "neighbours_ang": "4 Al at 2.389", "move_off_the_site_ang": 0.0, "bader_charge_e": -2.3, "gap_on_a_mesh_that_misses_the_band_edges_eV": 1.7}}, {"height_ang": 5.93, "segregation_energy_eV": {"r2SCAN": 0.066}, "r2SCAN": {"without_the_guest": {"stacking": "cubic", "neighbours_ang": "4 Al at 2.369"}, "neighbours_ang": "4 Al at 2.387", "move_off_the_site_ang": 0.01, "bader_charge_e": -2.3, "gap_on_a_mesh_that_misses_the_band_edges_eV": 1.68}}, {"height_ang": -9.89, "segregation_energy_eV": {"r2SCAN": 0.0}, "r2SCAN": {"without_the_guest": {"stacking": "cubic", "neighbours_ang": "4 Al at 2.369"}, "neighbours_ang": "4 Al at 2.387", "move_off_the_site_ang": 0.0, "bader_charge_e": -2.3, "gap_on_a_mesh_that_misses_the_band_edges_eV": 1.78}}, {"height_ang": 12.25, "role": "the reference", "stands_at_eV": 0.069, "r2SCAN": {"without_the_guest": {"stacking": "cubic", "neighbours_ang": "4 Al at 2.369"}, "neighbours_ang": "4 Al at 2.387", "move_off_the_site_ang": 0.0, "bader_charge_e": -2.3, "gap_on_a_mesh_that_misses_the_band_edges_eV": 1.77}}], "clean_fault_r2SCAN": {"energy_mJ_per_m2": 22.9, "expansion_along_the_normal_ang": 0.022, "volume_for_each_site_ang3": 20.5}, "perfect_crystal_r2SCAN": {"space_group": "F-43m (216)", "unstrained_cell_to_which_the_indices_refer": {"a_ang": 5.472, "b_ang": 5.472, "c_ang": 5.472, "alpha": 90.0, "beta": 90.0, "gamma": 90.0}, "bulk_modulus_at_fixed_shape_and_sites_GPa": 91, "unstrained_gap_on_its_own_denser_mesh_eV": 1.92}, "structures_r2SCAN": {"about": "The atoms are those nearest the guest, in Å from it, with z along the fault's normal.", "cell_ang": [[11.608, -6.702, 0.0], [0.0, 13.404, 0.0], [0.0, 0.0, 25.297]], "at_a_height_of_-0.4_ang": ["Ge 0.000 0.000 0.000", "Al 0.000 -2.251 0.801", "Al 1.950 1.126 0.801", "Al -1.950 1.126 0.801", "Al 0.001 0.000 -2.397", "P -1.939 -3.382 0.004", "P 1.939 -3.382 0.004", "P -3.898 0.012 0.004", "P 1.960 3.370 0.004", "P 3.899 0.013 0.004", "P -1.960 3.370 0.004", "P 0.001 -2.256 3.192", "P -1.954 1.129 3.192", "P 1.955 1.129 3.192", "P 0.000 -2.243 -3.207", "P -1.943 1.122 -3.207", "P 1.943 1.122 -3.207", "Al 0.001 0.000 3.921"], "at_the_reference": ["Ge 0.000 0.000 0.000", "Al 0.000 2.251 0.792", "Al 1.949 -1.125 0.792", "Al -1.950 -1.126 0.792", "Al 0.000 0.000 -2.388", "P 3.897 -0.009 0.004", "P 1.941 3.380 0.004", "P -1.957 -3.372 0.004", "P 1.956 -3.371 0.004", "P -3.898 -0.009 0.004", "P -1.941 3.380 0.004", "P 1.957 -1.130 3.179", "P -1.958 -1.130 3.179", "P -0.001 2.261 3.180", "P 1.944 1.122 -3.192", "P 0.000 -2.245 -3.192", "P -1.944 1.122 -3.192"]}, "run_times": ["r²SCAN relaxation of the perfect crystal, in VASP (2 atoms): 87 s on 16 vCPUs (Intel Xeon).", "r²SCAN relaxation of a fault, with single points of it and of the perfect crystal, in VASP, 2 runs (16 to 28 atoms): 332 to 987 s each on 32 vCPUs (AMD EPYC, Intel Xeon).", "a search of a guest's sites and forms on the learned potential PET-MAD (192 atoms): 93 s on 16 vCPUs (AMD EPYC).", "r²SCAN runs of the wide cell without a guest, in VASP, 2 runs (192 atoms): 770 to 2,170 s each on 32 vCPUs (AMD EPYC).", "r²SCAN relaxation and single point of a guest at one site, in VASP, 6 runs (192 atoms): 1,396 to 2,379 s each on 32 vCPUs (AMD EPYC, Intel Xeon).", "HSE06 single points on r²SCAN's structures, in VASP, 4 runs (192 atoms): 1,595 to 2,156 s each on 32 vCPUs (AMD EPYC, Intel Xeon).", "PBEsol search for the perfect crystal's volume, in VASP (2 atoms): 7 s on 16 vCPUs (Intel Xeon).", "PBEsol single points on r²SCAN's structures, in VASP, 4 runs (192 atoms): 231 to 321 s each on 32 vCPUs (AMD EPYC, Intel Xeon)."]}